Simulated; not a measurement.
{"formula": "Sr4Ir", "space_group": "I4_1/amd", "property": "Bader charges", "method": {"name": "r²SCAN, with Bader's analysis of the density", "program": "our DFT code", "known_error": "In our tests on over 100 crystals, our DFT code's and VASP's mean charges of an element differed by 0.01 e in the median, and by about 0.3 e at most, in perchlorates, where our DFT code's match a calculation with all the electrons."}, "notes": ["A Bader charge is not an oxidation state: in a salt it's usually smaller, and in an alloy it also counts how the atoms share the space.", "Our own script averages the atoms' charges, and gives any maximum of the density on a bond between two like atoms of a non-metal or metalloid to those atoms.", "Electrons between the atoms, as in an electride, count as an atom's unless the density has a maximum there.", "The values leave out spin–orbit coupling."], "structure": {"origin_choice": 2, "cell": {"a": 9.602, "c": 8.946}, "sites": [["Sr", "16h", 0, 0.0511, 0.1898], ["Ir", "4a", 0, 0.75, 0.125]], "relaxed_in": "r²SCAN", "starting_structure": "a guess, made by putting other elements into another crystal's structure, and relaxing or resizing it with learned potentials"}, "values": {"mean_charges_e": {"Sr": 0.76, "Ir": -3.01}, "mean_basin_volumes_Å3": {"Sr": 36.7, "Ir": 59.1}, "electrons_outside_the_atoms_per_formula_unit": 0.02}, "ground_state": {"method": "r²SCAN", "program": "our DFT code", "energy_above_hull_meV_per_atom": 15, "magnetic_order": "none"}, "notes_on_the_results": {"notes": ["The density has maxima away from the nuclei, whose 0.02 electrons per formula unit belong to no atom."]}, "run_times": {"this_property": ["Our DFT code, r²SCAN single point with Bader charges (10 atoms, 6×6×6 k-mesh): 20 s on 4 vCPUs (AMD EPYC)."]}}